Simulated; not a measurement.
{"formula": "Ra2InSbO6", "space_group": "Fm-3m", "property": "effective masses", "method": {"name": "r²SCAN without spin–orbit coupling or phonons, as the bare bands' conductivity masses, averaged over each edge's carriers at 300 K", "program": "The DFT code and BoltzTraP2 26.3.1"}, "notes": ["The distance to the next band is the least at one k-point, among the states within 0.1 eV of the edge.", "The remaining notes are on the crystal's structure and ground state.", "Nearly all the compounds of Ra from which the hull is built are copies of like elements' compounds, so a missing competing phase is likelier than usual.", "The gap of an oxide of Zn, Cd, In or tetravalent Sn in r²SCAN is often half the real one."], "caution": "Some of these results are doubtful; see the notes after them.", "structure": {"cell": {"a": 8.392}, "sites": [["Ra", "8c", 0.25, 0.25, 0.25], ["In", "4a", 0, 0, 0], ["Sb", "4b", 0.5, 0.5, 0.5], ["O", "24e", 0.2607, 0, 0]], "relaxed_in": "r²SCAN", "starting_structure": "a guess, made by putting other elements into another crystal's structure, with its cell estimated from like compounds, by learned potentials and a fit to DFT's volumes"}, "values": {"electron_mass_mₑ": 0.18, "electron_density_of_states_mass_mₑ": 0.18, "effective_density_of_conduction_states_at_300_K_per_cm3": 1.9e+18, "conduction_bottom_at": "Γ", "distance_to_the_next_conduction_band_eV": 4.79, "hole_mass_mₑ": 2.3, "hole_density_of_states_mass_mₑ": 9.5, "effective_density_of_valence_states_at_300_K_per_cm3": 7.4e+20, "valence_top_at": "Γ", "distance_to_the_next_valence_band_eV": 0.0}, "ground_state": {"method": "r²SCAN", "program": "dft", "energy_above_hull_meV_per_atom": 0, "magnetic_order": "none"}, "notes_on_the_results": {"notes": ["Three bands meet at the valence top, to within 5 meV.", "The gap of these bands, 1.23 eV, is well under HSE06's with spin–orbit coupling, 2.18, so a light band's mass is probably too light."], "on_the_method": {"known_error": "These bands' gap is far from HSE06's, which our tests don't cover, and a light band's mass can then be off by a factor of two or more."}}, "run_times": {"this_property": ["r²SCAN single point with band energies, 4 runs (10 atoms, 4×4×4 k-mesh): from 6 s (bands at 1 k-point) to 24 s (bands at 111 k-points) on 4 vCPUs (Intel Xeon), summing to 51 s.", "r²SCAN single point with band energies, 3 runs (10 atoms, 4×4×4 k-mesh): from 12 s to 18 s (both of those: bands at 320 k-points) on 16 vCPUs (Intel Xeon), summing to 46 s.", "BoltzTraP2, band interpolation and Boltzmann transport (10 atoms, 7 bands, 382 irreducible k-points): 14 s on 4 vCPUs (AMD EPYC).", "Together these used 17 vCPU-minutes."]}}